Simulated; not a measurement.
{"material": "R3m InSe(0001) on Fm-3m GeTe(111)", "family": "junctions of semiconductors and insulators", "design": {"substrate": "GeTe Fm-3m", "film": "InSe R3m", "fit": 1}, "method": "One abrupt interface between two stoichiometric slabs in vacuum, at 0 K, with the film strained to the substrate. Indices are on the axes of each space group's standard setting. Each crystal was relaxed beforehand in r²SCAN+rVV10 in VASP. The learned potential PET-MAD ranked its faces and endings, and with D3 chose the arrangement, and but for magnetic metals and some other magnets set the film's thinning and inner displacements and each slab's far face, which DFT holds as they are. r²SCAN+rVV10 in our DFT code (PAW, 480 eV, dipole correction) relaxed up to 6 Å on each side of the interface, and the same atoms of each slab alone, for up to three pairs of endings. The values are those of the pair with the highest work of separation less the cost of its two cuts, which is the potential's less what the bare slabs gain in DFT. Band edges are those of the unstrained bulk crystals in HSE06, plus any spin–orbit shift from r²SCAN in VASP, lined up by the atoms' potentials in each slab's middle, and followed to the interface along any field there.", "check_against_measurements": {"summary": "The valence offsets were compared with published measurements on 103 pairs, whatever face was measured, and the conduction offsets on 40, many of them derived from measured gaps. They were 0.91 and 0.93 eV off (root mean square). Half of the valence offsets were within 0.38 eV, but 19 missed by over 1 eV, and the worst by 3.9 eV. Sorted afterwards, those with a face that is said to be made neutral by a partly filled plane, or with a warning of a field, did no better than predicting no change, and those with a gap of over 6 eV were about 1.2 eV off. The work and the dipole are unchecked. About a fifth of the library was added after this comparison: most of its magnets, ordered alloys and semimetals, every crystal of over 24 atoms, and those with Pr, Nd or a noble gas.", "properties": {"valence offset": {"bar": "missed, with a mean error in a change of 0.92 eV, against a bar of 0.35 and 1.76 for predicting no change", "least_change_taken_as_resolved": "0.95 eV"}, "conduction offset": {"bar": "missed, with a mean error in a change of 0.70 eV, against a bar of 0.35 and 1.42 for predicting no change", "least_change_taken_as_resolved": "0.95 eV"}}}, "known_limit": "Our DFT code often warns that a k-mesh, which is shifted off Γ, lacks the crystal's symmetry. For 107 bulk crystals with that warning, the HSE06 gaps were within 0.1 eV of VASP's. Its effect on the slabs is untested.", "warnings": ["Spin–orbit coupling may close or invert GeTe's gap, which these edges don't allow for, so they may be out by a few tenths of an eV.", "Nothing tests how far the two crystals would react in time, or whether this interface could be grown. Other faces, endings or oxygen contents can give very different values."], "caution": "Some of these results are doubtful; see the notes after them.", "substrate": {"formula": "GeTe", "space_group": "Fm-3m", "lattice_lengths_A": [5.945, 5.945, 5.945], "face": "(111)", "cells_in_the_ending": 2, "outer_planes_before_relaxing": "Ge, Te₂ at 1.7 Å", "on_the_relaxed_bare_face": "each element's outermost atom lies at a depth of 0.0 Å for Ge and 1.3 Å for Te", "hse06_gap_eV": 0.28, "r2scan_rvv10_gap_without_spin_orbit_coupling_eV": 0.12, "spin_orbit_coupling_included": true, "bare_ionisation_energy_eV": 4.45, "bare_electron_affinity_eV": 4.17}, "film": {"formula": "InSe", "space_group": "R3m", "lattice_lengths_A": [4.022, 4.022, 25.297], "face": "(0001)", "cells_in_the_ending": 1, "outer_planes_before_relaxing": "Se, In at 1.3 Å", "on_the_relaxed_bare_face": "each element's outermost atom lies at a depth of 0.0 Å for Se and 1.2 Å for In", "note": "The lattice lengths are the unstrained crystal's, and the bare levels the strained film's.", "hse06_gap_eV": 1.12, "r2scan_rvv10_gap_without_spin_orbit_coupling_eV": 0.8, "spin_orbit_coupling_included": true, "bare_ionisation_energy_eV": 5.74, "bare_electron_affinity_eV": 4.62}, "fit": "2 cells of InSe(0001) on 2 of GeTe(111), with [1-210] along [10-1], in 30.6 Å² and 52 atoms; the film is strained by +4.5% and +4.5% in the plane and −3.3% along its normal", "values": {"valence_offset_eV": -1.18, "conduction_offset_eV": -0.33, "work_of_separation_J_per_m2": 0.36, "shortest_distance_across_A": 3.29, "interface_dipole_eV": 0.12, "alignment": "a broken gap (type III), with the lower conduction edge in InSe and the higher valence edge in GeTe"}, "standard_errors": {"valence_offset_eV": 0.2, "conduction_offset_eV": 0.2, "interface_dipole_eV": 0.2}, "definitions": {"valence_offset_eV": "The film's valence edge less the substrate's.", "conduction_offset_eV": "The film's conduction edge less the substrate's.", "work_of_separation_J_per_m2": "The energy to part the interface into two relaxed slabs, with the film still strained.", "shortest_distance_across_A": "The shortest distance between an atom of the substrate and one of the film.", "interface_dipole_eV": "How far joining raises the film's levels against the substrate's, from where a common vacuum level puts them.", "standard_errors": "Rough allowances for tied endings, a field in a slab, charge in r²SCAN's bands or a semimetal's gap on the k-mesh. They aren't statistical, and leave out the method's own error."}, "search": ["the learned potential PET-MAD, with D3's dispersion, relaxed 32 placings, and has a work of separation of 0.42 J/m² for this one", "GeTe(111) is made neutral by a partly filled outer plane, and ends, before relaxing and in 2 cells of its face, in Ge, Te₂ at 1.7 Å", "InSe ends, before relaxing and in one cell of its face, in Se, In at 1.3 Å"], "other_endings": [], "bonding": "shortest distance across 3.29 Å (Se–Ge, the film's atom first); contacts within 1.17 times their covalent radii and 0.7 Å of both atoms' shortest: none", "structure": {"cell_A": [[4.204, 0.0, 0.0], [0.0, 7.281, 0.0], [0.0, 0.0, 60.48]], "symbols": "Ge Te Te Ge Ge Te Te Ge Ge Te Te Ge Ge Te Te Ge Ge Te Te Ge Ge Te Te Ge Ge Te Te Ge Se In In Se Se In In Se Se In In Se Se In In Se Se In In Se Se In In Se", "substrate_atoms": 28, "positions_from_the_learned_potential_A": [[2.12, 6.06, 6.64], [0.01, 4.82, 8.01], [2.11, 1.15, 8.03], [0.01, 0.04, 9.56], [2.11, 3.71, 10.08], [2.1, 6.01, 11.63], [0.0, 2.41, 11.54], [2.1, 1.21, 13.31], [4.2, 4.85, 13.31], [0.0, 7.28, 15.03], [2.1, 3.64, 15.03], [0.0, 2.43, 16.74], [2.1, 6.07, 16.74], [2.1, 1.21, 18.46], [4.2, 4.85, 18.46], [2.1, 3.64, 20.18], [0.0, 7.28, 20.18], [0.0, 2.43, 21.89], [2.1, 6.07, 21.89], [0.0, 4.85, 23.61], [2.1, 1.21, 23.61], [2.1, 3.69, 25.27], [4.2, 0.01, 25.34], [2.1, 6.0, 26.85], [4.2, 2.38, 27.33], [4.2, 4.91, 28.82], [2.1, 1.25, 28.86], [2.1, 3.65, 30.2], [2.11, 1.33, 53.84], [0.0, 0.12, 52.67], [4.2, 0.11, 49.87], [4.2, 4.96, 48.7], [0.0, 0.12, 45.68], [2.1, 6.18, 44.51], [2.1, 6.18, 41.72], [4.2, 0.11, 40.55], [2.1, 6.18, 37.52], [0.0, 4.97, 36.37], [2.1, 1.3, 33.57], [2.1, 6.18, 32.35], [0.0, 4.97, 53.84], [2.11, 3.76, 52.67], [2.1, 3.75, 49.87], [2.1, 1.32, 48.7], [2.1, 3.76, 45.68], [0.0, 2.54, 44.51], [4.2, 2.54, 41.72], [2.1, 3.75, 40.55], [0.0, 2.54, 37.52], [2.11, 1.33, 36.37], [0.0, 5.0, 33.56], [0.0, 2.54, 32.39]], "relaxed_positions_A": [[2.12, 6.06, 6.64], [0.01, 4.82, 8.01], [2.11, 1.15, 8.03], [0.01, 0.04, 9.56], [2.11, 3.71, 10.08], [2.1, 6.01, 11.63], [0.0, 2.41, 11.54], [2.1, 1.21, 13.31], [4.2, 4.85, 13.31], [0.0, 7.28, 15.03], [2.1, 3.64, 15.03], [0.0, 2.43, 16.74], [2.1, 6.07, 16.74], [2.1, 1.21, 18.46], [4.2, 4.85, 18.46], [2.1, 3.64, 20.18], [0.0, 7.28, 20.18], [0.0, 2.43, 21.89], [2.1, 6.07, 21.89], [0.0, 4.85, 23.61], [2.1, 1.21, 23.61], [2.1, 3.68, 25.3], [4.2, 0.05, 25.34], [2.1, 6.03, 26.81], [4.2, 2.39, 27.29], [4.2, 4.94, 28.8], [2.1, 1.25, 28.85], [2.1, 3.65, 30.1], [2.11, 1.32, 53.8], [0.0, 0.11, 52.63], [4.2, 0.1, 49.83], [4.2, 4.96, 48.66], [0.0, 0.11, 45.64], [2.1, 6.18, 44.47], [2.1, 6.17, 41.68], [4.2, 0.1, 40.51], [2.1, 6.18, 37.48], [0.0, 4.96, 36.32], [2.1, 1.3, 33.53], [2.1, 6.17, 32.33], [0.0, 4.96, 53.8], [2.11, 3.75, 52.63], [2.1, 3.74, 49.83], [2.1, 1.32, 48.66], [2.1, 3.75, 45.64], [0.0, 2.54, 44.47], [4.2, 2.53, 41.68], [2.1, 3.74, 40.51], [0.0, 2.53, 37.48], [2.1, 1.32, 36.33], [0.0, 4.98, 33.52], [0.0, 2.53, 32.37]], "largest_force_eV_per_A": 0.018}, "notes_on_the_results": {"warnings": ["GeTe's bare levels, and so the dipole, are those of its partly filled plane, and may be far from a real surface's. So may the line-up, where the crystals hardly bond.", "In r²SCAN's narrower gaps the two crystals' bands overlap, so charge that passes between them may make the offsets too small."]}, "run_times": ["structure search with the learned potential PET-MAD and D3 (52 atoms): 107 s on 16 vCPUs (AMD EPYC).", "r²SCAN+rVV10 potentials and edges of a bulk crystal in our DFT code, 2 runs (2 to 4 atoms): 3 to 8 s each on 16 vCPUs (AMD EPYC, Intel Xeon).", "HSE06 band edges of a bulk crystal in our DFT code, 2 runs (2 to 4 atoms): 5 to 13 s each on 16 vCPUs (AMD EPYC).", "r²SCAN+rVV10 relaxation of a slab in our DFT code, 3 runs (24 to 52 atoms): 17 to 108 s each on 16 vCPUs (AMD EPYC).", "r²SCAN+rVV10 single point of a slab in our DFT code, 3 runs (24 to 52 atoms): 28 to 115 s each on 16 vCPUs (AMD EPYC)."]}